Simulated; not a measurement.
{"formula": "Ca3P3N7", "space_group": "P2/c", "property": "effective masses", "method": {"name": "r²SCAN without spin–orbit coupling or phonons, as the bare bands' conductivity masses, averaged over each edge's carriers at 300 K", "program": "The DFT code and BoltzTraP2 26.3.1", "known_error": "In our tests against HSE06 with spin–orbit coupling, r²SCAN's mean masses were 8% off for the electrons of 12 semiconductors and 13% off for the holes of nine, which were mostly too light."}, "notes": ["A carrier's mass is the harmonic mean over directions.", "The distance to the next band is the least at one k-point, among the states within 0.1 eV of the edge.", "Coordinates of k are in the reciprocal axes of the conventional cell.", "The remaining notes are on the crystal's structure and ground state.", "The gap in r²SCAN is typically 20 to 30% too narrow, by our tests."], "structure": {"cell": {"a": 6.635, "b": 7.141, "c": 7.005, "beta": 104.67}, "sites": [["Ca", "2e", 0, 0.0276, 0.25], ["Ca", "4g", 0.2328, 0.4011, 0.935], ["P", "2f", 0.5, 0.1419, 0.25], ["P", "4g", 0.3197, 0.2102, 0.5754], ["N", "2f", 0.5, 0.6954, 0.25], ["N", "4g", 0.0969, 0.2886, 0.5728], ["N", "4g", 0.3192, 0.0196, 0.0976], ["N", "4g", 0.3791, 0.2805, 0.3684]], "relaxed_in": "r²SCAN", "starting_structure": "a guess, made by putting other elements into another crystal's structure, and relaxing or resizing it with learned potentials"}, "values": {"electron_mass_mₑ": 1.4, "electron_masses_by_direction_mₑ": {"at 11° from the normal to the ab plane": 0.94, "at 11° from a": 1.9, "along b": 2.0}, "electron_density_of_states_mass_mₑ": 1.5, "effective_density_of_conduction_states_at_300_K_per_cm3": 4.4e+19, "conduction_bottom_at": "zone-boundary point k = (0.5, 0.5, 0)", "distance_to_the_next_conduction_band_eV": 0.58, "hole_mass_mₑ": 1.6, "hole_masses_by_direction_mₑ": {"at 2° from c": 0.93, "at 2° from the normal to the bc plane": 1.5, "along b": 13}, "hole_density_of_states_mass_mₑ": 3.4, "effective_density_of_valence_states_at_300_K_per_cm3": 1.6e+20, "valence_top_at": "near k = (0.06, 0.46, −0.46)", "distance_to_the_next_valence_band_eV": 0.0}, "ground_state": {"method": "r²SCAN", "program": "dft", "energy_above_hull_meV_per_atom": 16, "magnetic_order": "none"}, "run_times": {"this_property": ["r²SCAN single point with band energies, 6 runs (26 atoms, 36 k-points): from 9 s (bands at 53 k-points) to 26 s (bands at 284 k-points) on 16 vCPUs (AMD EPYC), summing to 2.1 min.", "r²SCAN single point with band energies (26 atoms, 36 k-points, bands at 1 k-point): 15 s on 4 vCPUs (AMD EPYC).", "BoltzTraP2, band interpolation and Boltzmann transport (26 atoms, 5 bands, 698 irreducible k-points): 18 s on 4 vCPUs (Intel Xeon).", "Together these used 36 vCPU-minutes."]}}